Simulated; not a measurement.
{"property": "segregation of a dopant, solute or vacancy to a planar fault", "host": "ZnO", "host_structure": "wurtzite", "fault": "inversion domain boundary of the type IDB* on (1 0 -1 0)", "guest": "P on a site of O, at a charge of −1", "series": ["Guests on sites of O at the inversion domain boundary of the type IDB* on (1 0 -1 0) in wurtzite ZnO"], "definition": "A segregation energy is that of the cell with the guest at a site, less that with it at the reference, 7.5 Å from the fault's middle. A negative one means that the fault binds the guest. The two elements change places across the boundary, and one side is shifted by c/2, so that as built no like atoms bond. The cell has a uniform background of opposite charge, and no free carriers. The record is for this charge alone, which needn't be the stable one.", "method": "r²SCAN, with plane waves and PAW, in a fixed periodic cell of 288 sites, in which the faults lie 17 Å apart and the guest 9.7 Å from its images. The learned potential PET-MAD, which knows no charge, relaxed 24 starts, with the guest or its neighbours pushed off each site. r²SCAN relaxed every atom, from each ideal site, shaken and without symmetry. The plane waves faded out smoothly about a cutoff of 540 eV, with Gaussian smearing of 0.01 eV, and energies are taken to zero width. The k-mesh was 2×2×1, shifted off Γ. The DFT code's search for lower electronic states ran on each final structure, and included magnetic ones. HSE06 and PBEsol repeated the main sites as single points on r²SCAN's structures, at 510 and 510 eV. The structures were scaled by 0.999 for PBEsol, which brings the pure host to that functional's own volume. There is no spin–orbit coupling, and no vibration or temperature. Neighbours are listed out to 2.40 Å, or to 1.22 times the nearest one's distance if that is more.", "known_errors": "No segregation energy has been checked against a measurement. Wider or longer cells moved ten guests' energies by 0.003 eV (3%) on average, and at most by 0.019. A search with about three times the starts, and harder shakes, changed one of 32 cases drawn at random by over 0.01 eV: an interstitial H, by 0.08. None of those guests had a lone pair.", "segregation_energy_on_the_site_nearest_the_fault's_middle_eV": {"r2SCAN": 0.092, "HSE06": 0.099, "PBEsol": 0.075}, "agreement": "The methods agree on the sign. They span 0.024, or 27% of their mean size.", "lowest_site_near_the_fault": {"height_ang": -1.9, "segregation_energy_eV": {"r2SCAN": -0.038, "HSE06": -0.023, "PBEsol": -0.02}}, "sites": [{"height_ang": -0.98, "segregation_energy_eV": {"r2SCAN": 0.092, "HSE06": 0.099, "PBEsol": 0.075}, "r2SCAN": {"without_the_guest": {"neighbours_ang": "2 Zn at 1.952, 1 Zn at 1.969, 1 Zn at 2.029", "bader_charge_e": -1.3}, "neighbours_ang": "2 Zn at 2.204, 1 Zn at 2.214, 1 Zn at 2.304, 1 Zn at 2.640", "move_off_the_site_ang": 0.32, "bader_charge_e": -1.04, "gap_on_a_mesh_that_misses_the_band_edges_eV": 0.74}}, {"height_ang": -1.9, "segregation_energy_eV": {"r2SCAN": -0.038, "HSE06": -0.023, "PBEsol": -0.02}, "r2SCAN": {"without_the_guest": {"neighbours_ang": "2 Zn at 1.951, 1 Zn at 1.976, 1 Zn at 1.981", "bader_charge_e": -1.29}, "neighbours_ang": "2 Zn at 2.192, 1 Zn at 2.216, 1 Zn at 2.222", "move_off_the_site_ang": 0.06, "bader_charge_e": -0.98, "gap_on_a_mesh_that_misses_the_band_edges_eV": 0.83}}, {"height_ang": -3.77, "segregation_energy_eV": {"r2SCAN": 0.031}, "r2SCAN": {"without_the_guest": {"neighbours_ang": "2 Zn at 1.969, 2 Zn at 1.977", "bader_charge_e": -1.29}, "neighbours_ang": "2 Zn at 2.204, 1 Zn at 2.214, 1 Zn at 2.222", "move_off_the_site_ang": 0.04, "bader_charge_e": -0.99, "gap_on_a_mesh_that_misses_the_band_edges_eV": 0.75}}, {"height_ang": -4.7, "segregation_energy_eV": {"r2SCAN": 0.001}, "r2SCAN": {"without_the_guest": {"neighbours_ang": "3 Zn at 1.970, 1 Zn at 1.979", "bader_charge_e": -1.29}, "neighbours_ang": "3 Zn at 2.206, 1 Zn at 2.222", "move_off_the_site_ang": 0.07, "bader_charge_e": -0.99, "gap_on_a_mesh_that_misses_the_band_edges_eV": 0.79}}, {"height_ang": -6.57, "segregation_energy_eV": {"r2SCAN": 0.005}, "r2SCAN": {"without_the_guest": {"neighbours_ang": "3 Zn at 1.971, 1 Zn at 1.978", "bader_charge_e": -1.29}, "neighbours_ang": "2 Zn at 2.205, 1 Zn at 2.210, 1 Zn at 2.223", "move_off_the_site_ang": 0.06, "bader_charge_e": -0.99, "gap_on_a_mesh_that_misses_the_band_edges_eV": 0.78}}, {"height_ang": -7.5, "role": "the reference", "stands_at_eV": 0.0, "r2SCAN": {"without_the_guest": {"neighbours_ang": "3 Zn at 1.970, 1 Zn at 1.979", "bader_charge_e": -1.29}, "neighbours_ang": "3 Zn at 2.206, 1 Zn at 2.223", "move_off_the_site_ang": 0.07, "bader_charge_e": -0.99, "gap_on_a_mesh_that_misses_the_band_edges_eV": 0.79}}], "clean_fault_r2SCAN": {"energy_mJ_per_m2": 167, "expansion_along_the_normal_ang": 0.059, "volume_for_each_site_ang3": 11.85}, "perfect_crystal_r2SCAN": {"space_group": "P6_3mc (186)", "unstrained_cell_to_which_the_indices_refer": {"a_ang": 3.236, "b_ang": 3.236, "c_ang": 5.212, "alpha": 90.0, "beta": 90.0, "gamma": 120.0}, "bulk_modulus_at_fixed_shape_and_sites_GPa": 150, "unstrained_gap_eV": 1.26}, "structures_r2SCAN": {"about": "The atoms are those nearest the guest, in Å from it, with z along the fault's normal.", "cell_ang": [[9.707, 0.0, 0.0], [0.0, 10.423, 0.0], [0.0, 0.0, 33.743]], "at_a_height_of_-0.98_ang": ["P 0.000 0.000 0.000", "Zn -1.834 -0.402 -1.154", "Zn 1.834 -0.402 -1.154", "Zn 0.000 0.471 2.164", "Zn 0.000 2.302 -0.079", "Zn 0.000 -2.638 -0.102", "O -1.720 -2.414 -1.129", "O 1.719 -2.414 -1.129", "O 0.000 2.508 1.955", "O 3.319 0.327 -0.110", "O -3.319 0.327 -0.110", "O -1.684 -0.207 2.944", "O 1.683 -0.207 2.944", "O 0.000 -2.842 1.906", "O -1.683 0.298 -3.007", "O 1.683 0.298 -3.007", "O -1.612 3.000 -1.022", "O 1.612 3.000 -1.022"], "at_the_reference": ["P 0.000 0.000 0.000", "Zn 1.782 -0.736 1.069", "Zn -1.782 -0.736 1.069", "Zn 0.000 -0.733 -2.084", "Zn 0.000 2.223 0.012", "Zn 0.000 -3.088 0.009", "O 3.315 -0.020 0.029", "O -3.315 -0.020 0.029", "O 0.000 2.740 -1.928", "O 1.668 2.742 0.986", "O -1.668 2.742 0.986", "O 0.000 -2.732 -1.959", "O 1.688 -2.733 1.009", "O -1.688 -2.733 1.009", "O 1.668 -0.033 -2.930", "O -1.668 -0.033 -2.930", "O 1.690 -0.036 2.941", "O -1.690 -0.036 2.941"]}, "run_times": ["r²SCAN relaxation of the perfect crystal, in the DFT code (4 atoms): 13 s on 8 vCPUs (AMD EPYC).", "a search of a boundary's structures on the learned potential PET-MAD (48 atoms): 48 s on 16 vCPUs (Intel Xeon).", "r²SCAN relaxation of a fault, with single points of it and of the perfect crystal, in the DFT code (48 atoms): 242 s on 16 vCPUs (AMD EPYC).", "a search of a guest's sites and forms on the learned potential PET-MAD (288 atoms): 199 s on 16 vCPUs (Intel Xeon).", "r²SCAN runs of the wide cell without a guest, in the DFT code, 2 runs (288 atoms): 16 to 182 s each on 16 vCPUs (AMD EPYC).", "r²SCAN relaxation and single point of a guest at one site, in the DFT code, 6 runs (288 atoms): 564 to 786 s each on 16 vCPUs (AMD EPYC).", "HSE06 single points on r²SCAN's structures, in the DFT code (288 atoms): 6,112 s on 32 vCPUs (AMD EPYC 9755).", "PBEsol search for the perfect crystal's volume, in the DFT code (4 atoms): 4 s on 8 vCPUs (AMD EPYC).", "PBEsol single points on r²SCAN's structures, in the DFT code, 3 runs (288 atoms): 709 to 931 s each on 16 vCPUs (AMD EPYC 9755)."]}